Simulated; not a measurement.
{"formula": "Li4FeSbPo2O12", "space_group": "P1", "property": "Bader charges", "method": {"name": "r²SCAN, with Bader's analysis of the density", "program": "our DFT code", "known_error": "In our tests on over 100 crystals, our DFT code's and VASP's mean charges of an element differed by 0.01 e in the median, and by about 0.3 e at most, in perchlorates, where our DFT code's match a calculation with all the electrons."}, "notes": ["Sites are numbered by element in the order of the structure's list, and are given only where an element's atoms differ by 0.05 e or more.", "A Bader charge is not an oxidation state: in a salt it's usually smaller, and in an alloy it also counts how the atoms share the space.", "Our own script averages the atoms' charges, and gives any maximum of the density on a bond between two like atoms of a non-metal or metalloid to those atoms.", "The values leave out spin–orbit coupling.", "The remaining notes are on the crystal's structure and ground state.", "Nearly all the compounds of Po from which the hull is built are copies of like elements' compounds, so a missing competing phase is likelier than usual.", "r²SCAN can choose the wrong magnetic order, or give one to a crystal that really has none."], "caution": "The crystal's structure or ground state is in some doubt; see the notes after the results.", "structure": {"cell": {"a": 5.18, "b": 5.494, "c": 7.573, "alpha": 94.58, "beta": 89.84, "gamma": 90.09}, "sites": [["Li", "1a", 0, 0, 0], ["Li", "1a", 0.0041, 0.9866, 0.5357], ["Li", "1a", 0.5033, 0.5281, 0.9987], ["Li", "1a", 0.5077, 0.5204, 0.5306], ["Fe", "1a", 0.5027, 0.9451, 0.8012], ["Sb", "1a", 0.0039, 0.4325, 0.3001], ["Po", "1a", 0.0044, 0.4362, 0.8006], ["Po", "1a", 0.5023, 0.9371, 0.3013], ["O", "1a", 0.1492, 0.403, 0.5413], ["O", "1a", 0.1612, 0.103, 0.2372], ["O", "1a", 0.2068, 0.7436, 0.8741], ["O", "1a", 0.3154, 0.2359, 0.8761], ["O", "1a", 0.3279, 0.5944, 0.2367], ["O", "1a", 0.3718, 0.9025, 0.5512], ["O", "1a", 0.6379, 0.9082, 0.0541], ["O", "1a", 0.7004, 0.2487, 0.3917], ["O", "1a", 0.6736, 0.6141, 0.7542], ["O", "1a", 0.8183, 0.7321, 0.3892], ["O", "1a", 0.8261, 0.1003, 0.7535], ["O", "1a", 0.8578, 0.4125, 0.0623]], "relaxed_in": "r²SCAN", "starting_structure": "a guess, made by putting other elements into another crystal's structure, with its cell estimated from like compounds, by learned potentials and a fit to DFT's volumes"}, "values": {"mean_charges_e": {"Li": 0.9, "Fe": 1.93, "Sb": 3.09, "Po": 2.96, "O": -1.21}, "charges_of_unlike_sites_e": {"O1": -1.26, "O2": -1.24, "O3": -1.18, "O4": -1.16, "O5": -1.26, "O6": -1.17, "O7": -1.15, "O8": -1.24, "O9": -1.18, "O10": -1.27, "O11": -1.18, "O12": -1.27}, "mean_basin_volumes_Å3": {"Li": 3.0, "Fe": 7.5, "Sb": 9.0, "Po": 12.1, "O": 13.5}}, "ground_state": {"method": "r²SCAN", "program": "our DFT code", "energy_above_hull_meV_per_atom": 97, "magnetic_order": "antiferromagnetic"}, "notes_on_the_results": {"notes": ["The remaining notes are on the crystal's structure and ground state.", "The ground state's band edges weren't searched for again with spin–orbit coupling, so its gap with that may be too wide.", "Without a U, the gap in r²SCAN of a compound with moments on an open d shell can be several times too narrow."]}, "run_times": {"this_property": ["Our DFT code, r²SCAN single point with Bader charges (40 atoms, 100 k-points, spin-polarised): 3.5 min on 16 vCPUs (Intel Xeon)."]}}